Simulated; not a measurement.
{"formula": "Rb2AgPSe4", "space_group": "P-1", "property": "Bader charges", "method": {"name": "r²SCAN+rVV10, with Bader's analysis of the density", "program": "our DFT code", "known_error": "In our tests on over 100 crystals, our DFT code's and VASP's mean charges of an element differed by 0.01 e in the median, and by about 0.3 e at most, in perchlorates, where our DFT code's match a calculation with all the electrons."}, "notes": ["Sites are numbered by element in the order of the structure's list, and are given only where an element's atoms differ by 0.05 e or more.", "A Bader charge is not an oxidation state: in a salt it's usually smaller, and in an alloy it also counts how the atoms share the space.", "Our own script averages the atoms' charges, and gives any maximum of the density on a bond between two like atoms of a non-metal or metalloid to those atoms.", "The remaining notes are on the crystal's structure and ground state.", "r²SCAN+rVV10 puts Cu's and Ag's filled d levels too high, so such a compound's gap is typically 0.6 to 1.1 eV too narrow, and can close."], "structure": {"cell": {"a": 6.899, "b": 7.135, "c": 11.286, "alpha": 94.96, "beta": 107.94, "gamma": 111.48}, "sites": [["Rb", "2i", 0.0597, 0.0152, 0.3074], ["Rb", "2i", 0.3561, 0.731, 0.1049], ["Ag", "2i", 0.2894, 0.583, 0.416], ["P", "2i", 0.367, 0.6513, 0.7341], ["Se", "2i", 0.0661, 0.574, 0.7878], ["Se", "2i", 0.3343, 0.362, 0.6208], ["Se", "2i", 0.3294, 0.2194, 0.0924], ["Se", "2i", 0.3785, 0.8806, 0.6126]], "relaxed_in": "r²SCAN+rVV10", "starting_structure": "a guess, made by putting other elements into another crystal's structure, and relaxing or resizing it with learned potentials"}, "values": {"mean_charges_e": {"Rb": 0.81, "Ag": 0.29, "P": 0.54, "Se": -0.62}, "charges_of_unlike_sites_e": {"Se1": -0.62, "Se2": -0.57, "Se3": -0.68, "Se4": -0.59}, "mean_basin_volumes_Å3": {"Rb": 29.1, "Ag": 23.2, "P": 15.0, "Se": 35.8}}, "ground_state": {"method": "r²SCAN+rVV10", "program": "our DFT code", "energy_above_hull_meV_per_atom": 2, "magnetic_order": "none"}, "run_times": {"this_property": ["Our DFT code, r²SCAN+rVV10 single point with Bader charges (16 atoms, 90 k-points): 32 s on 16 vCPUs (Intel Xeon)."]}}